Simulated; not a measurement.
{"material": "Fm-3m MgO(100) on P-3m1 BaMg₂P₂(10-11)", "family": "junctions of semiconductors and insulators", "design": {"substrate": "BaMg2P2", "film": "MgO", "fit": 1}, "method": "One abrupt interface between two stoichiometric slabs in vacuum, at 0 K, with the film strained to the substrate. Indices are on the axes of each space group's standard setting. Each crystal was relaxed beforehand in r²SCAN+rVV10 in VASP. The learned potential PET-MAD ranked its faces and endings, and with D3 chose the arrangement, and but for magnetic metals and some other magnets set the film's thinning and inner displacements and each slab's far face, which DFT holds as they are. r²SCAN+rVV10 in our DFT code (PAW, 480 eV, dipole correction) relaxed up to 6 Å on each side of the interface, and the same atoms of each slab alone, for up to three pairs of endings. The values are those of the pair with the highest work of separation less the cost of its two cuts, which is the potential's less what the bare slabs gain in DFT. Band edges are those of the unstrained bulk crystals in HSE06, plus any spin–orbit shift from r²SCAN in VASP, lined up by the atoms' potentials in each slab's middle, and followed to the interface along any field there.", "check_against_measurements": {"summary": "The valence offsets were compared with published measurements on 103 pairs, whatever face was measured, and the conduction offsets on 40, many of them derived from measured gaps. They were 0.91 and 0.93 eV off (root mean square). Half of the valence offsets were within 0.38 eV, but 19 missed by over 1 eV, and the worst by 3.9 eV. Sorted afterwards, those with a face that is said to be made neutral by a partly filled plane, or with a warning of a field, did no better than predicting no change, and those with a gap of over 6 eV were about 1.2 eV off. The work and the dipole are unchecked. About a fifth of the library was added after this comparison: most of its magnets, ordered alloys and semimetals, every crystal of over 24 atoms, and those with Pr, Nd or a noble gas.", "properties": {"valence offset": {"bar": "missed, with a mean error in a change of 0.92 eV, against a bar of 0.35 and 1.76 for predicting no change", "least_change_taken_as_resolved": "0.95 eV"}, "conduction offset": {"bar": "missed, with a mean error in a change of 0.70 eV, against a bar of 0.35 and 1.42 for predicting no change", "least_change_taken_as_resolved": "0.95 eV"}}}, "known_limit": "Our DFT code often warns that a k-mesh, which is shifted off Γ, lacks the crystal's symmetry. For 107 bulk crystals with that warning, the HSE06 gaps were within 0.1 eV of VASP's. Its effect on the slabs is untested.", "warnings": ["Nothing tests how far the two crystals would react in time, or whether this interface could be grown. Other faces, endings or oxygen contents can give very different values."], "substrate": {"formula": "BaMg2P2", "space_group": "P-3m1", "lattice_lengths_A": [4.35, 4.35, 7.578], "face": "(10-11)", "cells_in_the_ending": 1, "outer_planes_before_relaxing": "Mg, BaP at 0.9 Å, P at 1.2 Å, Mg at 2.0 Å", "on_the_relaxed_bare_face": "each element's outermost atom lies at a depth of 0.0 Å for Mg, 0.4 Å for P and 0.5 Å for Ba", "hse06_gap_eV": 1.76, "r2scan_rvv10_gap_without_spin_orbit_coupling_eV": 1.44, "spin_orbit_coupling_included": true, "bare_ionisation_energy_eV": 4.0, "bare_electron_affinity_eV": 2.24}, "film": {"formula": "MgO", "space_group": "Fm-3m", "lattice_lengths_A": [4.185, 4.185, 4.185], "face": "(100)", "cells_in_the_ending": 1, "outer_planes_before_relaxing": "MgO, MgO at 2.1 Å", "on_the_relaxed_bare_face": "each element's outermost atom lies at a depth of 0.0 Å for O and 0.0 Å for Mg", "note": "The lattice lengths are the unstrained crystal's, and the bare levels the strained film's.", "hse06_gap_eV": 6.69, "r2scan_rvv10_gap_without_spin_orbit_coupling_eV": 5.78, "spin_orbit_coupling_included": false, "bare_ionisation_energy_eV": 6.39, "bare_electron_affinity_eV": -0.31}, "fit": "8 cells of MgO(100) on 2 of BaMg₂P₂(10-11), with [001] along [1-210], in 73.6 Å² and 214 atoms; the film is strained by +4.0% and +1.1% in the plane and −1.1% along its normal", "values": {"valence_offset_eV": -2.52, "conduction_offset_eV": 2.42, "work_of_separation_J_per_m2": 0.51, "shortest_distance_across_A": 2.09, "interface_dipole_eV": -0.13, "alignment": "straddling (type I), with the lower conduction edge in BaMg₂P₂ and the higher valence edge in BaMg₂P₂"}, "standard_errors": {}, "definitions": {"valence_offset_eV": "The film's valence edge less the substrate's.", "conduction_offset_eV": "The film's conduction edge less the substrate's.", "work_of_separation_J_per_m2": "The energy to part the interface into two relaxed slabs, with the film still strained.", "shortest_distance_across_A": "The shortest distance between an atom of the substrate and one of the film.", "interface_dipole_eV": "How far joining raises the film's levels against the substrate's, from where a common vacuum level puts them."}, "search": ["the learned potential PET-MAD, with D3's dispersion, relaxed 32 placings, and has a work of separation of 0.57 J/m² for this one", "BaMg₂P₂ ends, before relaxing and in one cell of its face, in Mg, BaP at 0.9 Å, P at 1.2 Å, Mg at 2.0 Å", "MgO ends, before relaxing and in one cell of its face, in MgO, MgO at 2.1 Å"], "other_endings": [], "bonding": "shortest distance across 2.09 Å (O–Mg, the film's atom first); contacts within 1.17 times their covalent radii and 0.7 Å of both atoms' shortest: O–Mg 1.4 per nm² at 2.09 Å, O–Ba 1.4 per nm² at 3.03 Å, Mg–Mg 1.4 per nm² at 3.10 Å, Mg–Ba 2.7 per nm² at 3.26–3.63 Å", "structure": {"cell_A": [[4.35, 0.0, 0.0], [0.0, 16.926, 0.0], [0.0, 0.0, 53.76]], "symbols": "Mg P Ba P Mg Mg P Ba P Mg Mg P Ba P Mg Mg P Ba P Mg Mg P Ba P Mg Mg P Ba P Mg Mg P Ba P Mg Mg P Ba P Mg Mg P Ba P Mg Mg P Ba P Mg Mg P Ba P Mg Mg P Ba P Mg Mg P Ba P Mg Mg P Ba P Mg Mg O Mg O Mg O Mg O Mg O Mg O Mg O Mg O Mg O Mg O Mg O Mg O Mg O Mg O Mg O Mg O Mg O Mg O Mg O Mg O Mg O Mg O Mg O Mg O Mg O Mg O Mg O Mg O Mg O Mg O Mg O Mg O Mg O Mg O Mg O Mg O Mg O Mg O Mg O Mg O Mg O Mg O Mg O Mg O Mg O Mg O Mg O Mg O Mg O Mg O Mg O Mg O Mg O Mg O Mg O Mg O Mg O Mg O Mg O Mg O Mg O Mg O Mg O Mg O Mg O Mg O Mg O Mg O Mg O Mg O Mg O Mg O", "substrate_atoms": 70, "positions_from_the_learned_potential_A": [[0.0, 3.19, 6.6], [2.18, 4.41, 6.99], [0.0, 6.9, 7.1], [0.0, 0.82, 7.44], [2.18, 1.99, 8.26], [2.17, 4.85, 9.58], [4.35, 6.1, 10.33], [4.35, 0.07, 10.58], [2.17, 2.53, 10.8], [0.0, 3.76, 11.54], [4.35, 6.54, 12.96], [2.17, 7.78, 13.75], [2.17, 1.76, 13.94], [4.35, 4.2, 14.13], [2.17, 5.43, 14.91], [2.17, 8.22, 16.34], [2.17, 0.99, 17.12], [4.35, 3.43, 17.31], [2.17, 5.87, 17.5], [0.0, 7.11, 18.29], [2.17, 1.43, 19.71], [0.0, 2.67, 20.5], [2.17, 5.11, 20.69], [4.35, 7.55, 20.88], [0.0, 0.33, 21.66], [4.35, 3.11, 23.08], [2.17, 4.33, 23.83], [4.35, 6.82, 24.02], [4.35, 0.75, 24.27], [2.18, 1.97, 24.98], [2.17, 4.92, 26.31], [0.0, 6.01, 27.2], [4.35, 16.84, 27.43], [2.17, 2.35, 27.53], [4.35, 3.53, 27.59], [2.18, 11.65, 6.6], [0.0, 12.87, 6.99], [2.18, 15.36, 7.1], [2.18, 9.28, 7.44], [0.0, 10.45, 8.26], [0.0, 13.31, 9.58], [2.17, 14.56, 10.33], [2.17, 8.53, 10.58], [4.35, 10.99, 10.8], [2.17, 12.22, 11.54], [2.17, 15.0, 12.96], [0.0, 16.24, 13.75], [4.35, 10.22, 13.94], [2.17, 12.66, 14.13], [0.0, 13.9, 14.91], [4.35, 16.68, 16.34], [0.0, 9.45, 17.12], [2.17, 11.9, 17.31], [4.35, 14.34, 17.5], [2.17, 15.58, 18.29], [4.35, 9.89, 19.71], [2.17, 11.13, 20.5], [4.35, 13.57, 20.69], [2.17, 16.01, 20.88], [2.17, 8.79, 21.66], [2.17, 11.57, 23.08], [4.35, 12.81, 23.86], [2.17, 15.22, 24.06], [2.17, 9.24, 24.29], [4.35, 10.5, 25.06], [4.35, 13.28, 26.43], [2.17, 14.48, 27.3], [2.17, 8.45, 27.45], [4.35, 10.94, 27.65], [2.17, 12.16, 28.27], [4.35, 16.58, 47.14], [2.17, 16.58, 47.16], [2.17, 16.58, 45.08], [4.34, 16.58, 45.06], [4.34, 16.58, 43.01], [2.17, 16.58, 42.99], [2.17, 16.58, 40.94], [2.17, 14.46, 40.94], [4.35, 16.58, 38.87], [2.17, 16.58, 38.87], [2.17, 16.58, 36.8], [2.17, 1.77, 36.8], [4.35, 16.57, 34.72], [2.17, 16.57, 34.73], [2.17, 16.59, 32.63], [4.35, 16.58, 32.68], [4.35, 16.61, 30.69], [2.17, 16.63, 30.54], [4.35, 3.88, 47.14], [2.17, 3.88, 47.16], [2.17, 3.88, 45.08], [4.34, 3.88, 45.06], [4.34, 3.88, 43.01], [2.17, 3.88, 42.99], [2.17, 3.89, 40.94], [2.17, 1.77, 40.94], [4.35, 3.89, 38.87], [2.17, 3.89, 38.87], [2.17, 3.89, 36.8], [2.17, 6.0, 36.8], [4.35, 3.87, 34.75], [2.17, 3.88, 34.76], [2.17, 3.87, 32.69], [4.35, 3.88, 32.72], [4.35, 3.92, 30.69], [2.17, 3.92, 30.66], [2.17, 1.77, 47.14], [4.35, 1.77, 47.16], [4.35, 1.77, 45.08], [2.17, 1.77, 45.06], [2.17, 1.77, 43.01], [4.35, 1.77, 42.99], [4.35, 1.77, 40.94], [4.35, 16.58, 40.94], [2.17, 1.77, 38.87], [4.35, 1.77, 38.87], [4.35, 1.77, 36.8], [4.35, 3.89, 36.8], [2.17, 1.76, 34.72], [4.35, 1.76, 34.75], [4.35, 1.78, 32.66], [2.17, 1.77, 32.67], [2.17, 1.83, 30.43], [4.35, 1.79, 30.57], [4.35, 8.11, 47.14], [2.17, 8.11, 47.16], [2.17, 8.11, 45.08], [4.34, 8.11, 45.06], [4.34, 8.12, 43.01], [2.17, 8.12, 42.99], [2.17, 8.12, 40.94], [2.17, 6.0, 40.94], [4.35, 8.12, 38.87], [2.17, 8.12, 38.87], [2.17, 8.12, 36.8], [2.17, 10.23, 36.8], [4.35, 8.11, 34.75], [2.17, 8.12, 34.75], [2.17, 8.1, 32.69], [4.35, 8.1, 32.71], [4.35, 8.07, 30.65], [2.17, 8.1, 30.5], [2.17, 6.0, 47.14], [4.35, 6.0, 47.16], [4.35, 6.0, 45.08], [2.17, 6.0, 45.06], [2.17, 6.0, 43.01], [4.35, 6.0, 42.99], [4.35, 6.0, 40.94], [4.35, 3.89, 40.94], [2.17, 6.0, 38.87], [4.35, 6.0, 38.87], [4.35, 6.0, 36.8], [4.35, 8.12, 36.8], [2.17, 5.99, 34.74], [4.35, 6.0, 34.76], [4.35, 5.99, 32.71], [2.17, 6.02, 32.71], [2.17, 5.96, 30.6], [4.34, 6.0, 30.69], [4.35, 12.34, 47.14], [2.17, 12.35, 47.16], [2.17, 12.35, 45.08], [4.34, 12.35, 45.06], [4.34, 12.35, 43.01], [2.17, 12.35, 42.99], [2.17, 12.35, 40.94], [2.17, 10.23, 40.94], [4.35, 12.35, 38.87], [2.17, 12.35, 38.87], [2.17, 12.35, 36.8], [2.17, 14.46, 36.8], [4.35, 12.36, 34.71], [2.17, 12.35, 34.72], [2.18, 12.38, 32.61], [4.34, 12.35, 32.61], [4.35, 12.28, 30.5], [2.17, 12.27, 30.37], [2.17, 10.23, 47.14], [4.35, 10.23, 47.16], [4.35, 10.23, 45.08], [2.17, 10.23, 45.06], [2.17, 10.23, 43.01], [4.35, 10.23, 42.99], [4.35, 10.23, 40.94], [4.35, 8.12, 40.94], [2.17, 10.23, 38.87], [4.35, 10.23, 38.87], [4.35, 10.23, 36.8], [4.35, 12.35, 36.8], [2.17, 10.24, 34.73], [4.35, 10.24, 34.74], [4.35, 10.23, 32.69], [2.17, 10.23, 32.68], [2.17, 10.16, 30.65], [4.35, 10.15, 30.7], [2.17, 14.46, 47.14], [4.35, 14.46, 47.16], [4.35, 14.46, 45.08], [2.17, 14.46, 45.06], [2.17, 14.46, 43.01], [4.35, 14.46, 42.99], [4.35, 14.46, 40.94], [4.35, 12.35, 40.94], [2.17, 14.46, 38.87], [4.35, 14.46, 38.87], [4.35, 14.46, 36.8], [4.35, 16.58, 36.8], [2.17, 14.47, 34.7], [4.35, 14.46, 34.72], [4.35, 14.45, 32.59], [2.17, 14.45, 32.61], [2.17, 14.56, 30.33], [4.35, 14.5, 30.53]], "relaxed_positions_A": [[0.0, 3.19, 6.6], [2.18, 4.41, 6.99], [0.0, 6.9, 7.1], [0.0, 0.82, 7.44], [2.18, 1.99, 8.26], [2.17, 4.85, 9.58], [4.35, 6.1, 10.33], [4.35, 0.07, 10.58], [2.17, 2.53, 10.8], [0.0, 3.76, 11.54], [4.35, 6.54, 12.96], [2.17, 7.78, 13.75], [2.17, 1.76, 13.94], [4.35, 4.2, 14.13], [2.17, 5.43, 14.91], [2.17, 8.22, 16.34], [2.17, 0.99, 17.12], [4.35, 3.43, 17.31], [2.17, 5.87, 17.5], [0.0, 7.11, 18.29], [2.17, 1.43, 19.71], [0.0, 2.67, 20.5], [2.17, 5.11, 20.69], [4.35, 7.55, 20.88], [0.0, 0.33, 21.66], [4.35, 3.11, 23.08], [2.17, 4.34, 23.82], [4.35, 6.82, 24.02], [4.35, 0.74, 24.27], [2.17, 1.97, 24.98], [2.17, 4.91, 26.32], [-0.0, 6.02, 27.19], [4.35, 16.88, 27.52], [2.17, 2.38, 27.52], [4.35, 3.56, 27.7], [2.18, 11.65, 6.6], [0.0, 12.87, 6.99], [2.18, 15.36, 7.1], [2.18, 9.28, 7.44], [0.0, 10.45, 8.26], [0.0, 13.31, 9.58], [2.17, 14.56, 10.33], [2.17, 8.53, 10.58], [4.35, 10.99, 10.8], [2.17, 12.22, 11.54], [2.17, 15.0, 12.96], [0.0, 16.24, 13.75], [4.35, 10.22, 13.94], [2.17, 12.66, 14.13], [0.0, 13.9, 14.91], [4.35, 16.68, 16.34], [0.0, 9.45, 17.12], [2.17, 11.9, 17.31], [4.35, 14.34, 17.5], [2.17, 15.58, 18.29], [4.35, 9.89, 19.71], [2.17, 11.13, 20.5], [4.35, 13.57, 20.69], [2.17, 16.01, 20.88], [2.17, 8.79, 21.66], [2.17, 11.57, 23.08], [4.35, 12.82, 23.85], [2.17, 15.23, 24.08], [2.17, 9.23, 24.29], [4.35, 10.5, 25.07], [4.35, 13.29, 26.44], [2.17, 14.51, 27.29], [2.17, 8.46, 27.52], [4.35, 10.96, 27.66], [2.17, 12.19, 28.32], [4.35, 16.59, 47.21], [2.17, 16.59, 47.24], [2.17, 16.59, 45.15], [4.34, 16.59, 45.13], [4.34, 16.59, 43.08], [2.17, 16.59, 43.07], [2.17, 16.6, 41.01], [2.17, 14.48, 41.01], [4.35, 16.6, 38.94], [2.17, 16.6, 38.94], [2.17, 16.6, 36.87], [2.17, 1.78, 36.87], [4.35, 16.59, 34.8], [2.17, 16.58, 34.79], [2.17, 16.61, 32.7], [4.35, 16.6, 32.74], [4.35, 16.62, 30.77], [2.17, 16.65, 30.59], [4.35, 3.9, 47.21], [2.17, 3.9, 47.24], [2.17, 3.9, 45.15], [4.34, 3.9, 45.13], [4.34, 3.9, 43.08], [2.17, 3.9, 43.07], [2.17, 3.9, 41.01], [2.17, 1.78, 41.01], [4.35, 3.9, 38.94], [2.17, 3.9, 38.94], [2.17, 3.9, 36.87], [2.17, 6.02, 36.87], [4.35, 3.89, 34.82], [2.17, 3.9, 34.82], [2.17, 3.89, 32.75], [4.35, 3.89, 32.78], [4.35, 3.95, 30.77], [2.17, 3.94, 30.71], [2.17, 1.78, 47.21], [4.35, 1.78, 47.24], [4.35, 1.78, 45.15], [2.17, 1.78, 45.13], [2.17, 1.78, 43.08], [4.35, 1.78, 43.07], [4.35, 1.78, 41.01], [4.35, 16.6, 41.01], [2.17, 1.78, 38.94], [4.35, 1.78, 38.94], [4.35, 1.78, 36.87], [4.35, 3.9, 36.87], [2.17, 1.78, 34.79], [4.35, 1.78, 34.81], [4.35, 1.8, 32.72], [2.17, 1.78, 32.72], [2.17, 1.85, 30.52], [4.35, 1.8, 30.61], [4.35, 8.13, 47.21], [2.17, 8.13, 47.24], [2.17, 8.13, 45.15], [4.34, 8.13, 45.13], [4.34, 8.13, 43.08], [2.17, 8.13, 43.07], [2.17, 8.13, 41.01], [2.17, 6.02, 41.01], [4.35, 8.13, 38.94], [2.17, 8.13, 38.94], [2.17, 8.13, 36.87], [2.17, 10.25, 36.87], [4.35, 8.13, 34.82], [2.17, 8.14, 34.81], [2.17, 8.12, 32.75], [4.35, 8.13, 32.76], [4.35, 8.09, 30.72], [2.17, 8.12, 30.53], [2.17, 6.01, 47.21], [4.35, 6.01, 47.24], [4.35, 6.01, 45.15], [2.17, 6.01, 45.13], [2.17, 6.01, 43.08], [4.35, 6.01, 43.07], [4.35, 6.02, 41.01], [4.35, 3.9, 41.01], [2.17, 6.02, 38.94], [4.35, 6.02, 38.94], [4.35, 6.02, 36.87], [4.35, 8.13, 36.87], [2.17, 6.01, 34.81], [4.35, 6.02, 34.82], [4.35, 6.02, 32.77], [2.17, 6.04, 32.76], [2.17, 5.98, 30.67], [4.35, 6.02, 30.75], [4.35, 12.36, 47.21], [2.17, 12.36, 47.24], [2.17, 12.36, 45.15], [4.34, 12.36, 45.13], [4.34, 12.36, 43.08], [2.17, 12.36, 43.07], [2.17, 12.36, 41.01], [2.17, 10.25, 41.01], [4.35, 12.36, 38.94], [2.17, 12.36, 38.94], [2.17, 12.36, 36.87], [2.17, 14.48, 36.87], [4.35, 12.38, 34.78], [2.17, 12.37, 34.78], [2.17, 12.39, 32.68], [4.35, 12.37, 32.67], [4.35, 12.3, 30.57], [2.17, 12.3, 30.41], [2.17, 10.24, 47.21], [4.35, 10.25, 47.24], [4.35, 10.25, 45.15], [2.17, 10.25, 45.13], [2.17, 10.25, 43.08], [4.35, 10.25, 43.07], [4.35, 10.25, 41.01], [4.35, 8.13, 41.01], [2.17, 10.25, 38.94], [4.35, 10.25, 38.94], [4.35, 10.25, 36.87], [4.35, 12.36, 36.87], [2.17, 10.26, 34.8], [4.35, 10.26, 34.8], [4.35, 10.25, 32.75], [2.17, 10.25, 32.74], [2.17, 10.19, 30.71], [4.35, 10.18, 30.75], [2.17, 14.48, 47.21], [4.35, 14.48, 47.24], [4.35, 14.48, 45.15], [2.17, 14.48, 45.13], [2.17, 14.48, 43.08], [4.35, 14.48, 43.07], [4.35, 14.48, 41.01], [4.35, 12.36, 41.01], [2.17, 14.48, 38.94], [4.35, 14.48, 38.94], [4.35, 14.48, 36.87], [4.35, 16.6, 36.87], [2.17, 14.48, 34.77], [4.35, 14.47, 34.78], [4.35, 14.47, 32.66], [2.17, 14.47, 32.66], [2.17, 14.57, 30.43], [4.35, 14.51, 30.59]], "largest_force_eV_per_A": 0.046}, "run_times": ["structure search with the learned potential PET-MAD and D3 (214 atoms): 206 s on 16 vCPUs (Intel Xeon).", "r²SCAN+rVV10 potentials and edges of a bulk crystal in our DFT code, 2 runs (2 to 5 atoms): 4 to 6 s each on 16 vCPUs (AMD EPYC, Intel Xeon).", "HSE06 band edges of a bulk crystal in our DFT code, 2 runs (2 to 5 atoms): 4 to 8 s each on 16 vCPUs (AMD EPYC).", "r²SCAN+rVV10 relaxation of a slab in our DFT code, 3 runs (70 to 214 atoms): 40 to 1,429 s each on 16 vCPUs (AMD EPYC).", "r²SCAN+rVV10 single point of a slab in our DFT code, 3 runs (70 to 214 atoms): 53 to 353 s each on 16 vCPUs (AMD EPYC)."]}